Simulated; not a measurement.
{"series": "Local modes of Al_Si–C_Si in β-Si₃N₄, by charge", "what_changes": "the charge", "about": "These values are gathered from the members' own records, and the series may have further members that aren't given here. A pair of members is compared in the methods that have both. The methods disagree on it if two put it in opposite orders, each by more than any stated margin, and it's otherwise too close to tell if one is within that margin. Signs are counted likewise. A percentage is null where the mean size is within the margin. Agreement between methods doesn't show that they're right.", "quantities": [{"quantity": "the harmonic wavenumber of the highest local vibrational mode of the defect's light atoms and their neighbours, in cm⁻¹", "methods_and_checks": ["Plane-wave PAW DFT in VASP, by finite displacements, in cells of 64 to 224 sites. Each method relaxes the defect itself, on one fixed lattice. A mode counts as local only outside the host's phonon bands, so a defect with none may still vibrate faster than one whose mode lies in a gap between them. Another method's value is for the mode that is highest in r²SCAN, though it may not be that method's own highest. It's r²SCAN's value times their ratio, which may be from a smaller cell or fewer k-points. A small v is a vacancy. For modes of heavier atoms, r²SCAN passed a check against 45 measured lines in semiconductors, with none in an oxide. It found no mode for one. Its harmonic values of the rest were 2.0% off on average and 9% at worst, and its changes between defects in one host were 8% off, with the right sign in 269 of the 270 that were over 3%. HSE06 was about 2% off, and PBEsol and RPBE 3 to 4% too low."], "members": [{"member": "-1", "note": "In r²SCAN it lies in the gap between the host's phonon bands, from 735 to 854 cm⁻¹. The light atom with the largest share is C (24%), which is nearest to N at 1.45 Å and N at 1.56 Å.", "r²SCAN": 804.0, "HSE06": 831.0, "PBEsol": 818.0, "RPBE": 816.0}, {"member": "0", "note": "In r²SCAN it lies 17% above the host's phonon bands. The light atom with the largest share is C (64%), which is nearest to N at 1.36 Å and N at 1.39 Å.", "r²SCAN": 1315.0, "HSE06": 1345.0, "PBEsol": 1322.0, "RPBE": 1314.0}], "agreement": {"margin": 10.0, "all methods": {"on_each_member's_sign": {"agree": 2, "disagree": 0}, "on_each_pair's_order": {"agree": 1, "disagree": 0}}, "HSE06 against r²SCAN": {"on_each_member's_sign": {"agree": 2, "disagree": 0}, "on_each_pair's_order": {"agree": 1, "disagree": 0}, "mean_difference": 28.5, "mean_absolute_difference_as_percent_of_the_mean_size": 2.7, "mean_absolute_difference_in_changes_between_members_as_percent_of_their_mean_size": 0.6}, "PBEsol against r²SCAN": {"on_each_member's_sign": {"agree": 2, "disagree": 0}, "on_each_pair's_order": {"agree": 1, "disagree": 0}, "mean_difference": 10.5, "mean_absolute_difference_as_percent_of_the_mean_size": 1.0, "mean_absolute_difference_in_changes_between_members_as_percent_of_their_mean_size": 1.4}, "RPBE against r²SCAN": {"on_each_member's_sign": {"agree": 2, "disagree": 0}, "on_each_pair's_order": {"agree": 1, "disagree": 0}, "mean_difference": 5.5, "mean_absolute_difference_as_percent_of_the_mean_size": 0.6, "mean_absolute_difference_in_changes_between_members_as_percent_of_their_mean_size": 2.5}}}]}